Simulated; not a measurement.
{"material": "amorphous Si₅₈Sr₃₁Y₁₁ oxide", "family": "silicate, aluminate and oxynitride glasses", "design": {"Al": 0, "Mg": 0, "Sr": 31, "La": 0, "Y": 11, "Sc": 0, "Ta": 0, "Ti": 0, "nitrogen": 0}, "nominal_atomic_percent": {"Si": 22.01, "Sr": 11.77, "Y": 4.17, "O": 62.05}, "method": "One small cell of this glass, which a learned potential quenched from the melt. r²SCAN in the DFT code relaxed the atoms without spin, in a cell whose volume the potential had set, and HSE06 was run on the result. A gap lies between a cell's highest filled and lowest empty levels at Γ, so tail and defect states count. The formation energy is from the elements' crystals and O₂ and N₂ molecules, with no correction. The quench is many orders of magnitude faster than any real melt's, and the glass has no hydrogen or pores, so a deposited film may be denser or lighter. This composition may crystallise or unmix when it is really melted.", "check_against_measurements": "None of these values has been checked against measurements.", "atoms_in_the_cell": {"O": 49, "Si": 17, "Sr": 9, "Y": 4}, "shows_crystalline_order": false, "formation_energy_ev_per_atom": -3.176, "r2scan_gap_ev": 4.313, "hse06_gap_ev": 5.403, "relaxation": {"converged": true, "steps": 7, "energy_change_ev": -0.109, "largest_force_left_ev_per_angstrom": 0.031}, "structure_from_the_learned_potential": {"cubic_cell_side_angstrom": 10.548, "positions_angstrom": {"O": [[4.868, 5.371, 4.105], [0.055, 7.484, 3.271], [6.385, 7.426, 3.378], [8.48, 0.68, 6.507], [7.622, 9.853, 0.023], [1.729, 8.292, 5.164], [2.31, 8.559, 2.694], [9.483, 5.888, 5.645], [7.607, 4.446, 9.108], [8.363, 8.095, 1.83], [9.81, 8.514, 10.196], [6.403, 10.175, 5.053], [0.827, 9.678, 8.364], [0.625, 4.605, 2.069], [7.248, 5.063, 3.142], [9.617, 3.388, 6.893], [6.739, 6.385, 7.698], [8.494, 2.866, 3.425], [9.443, 6.282, 8.515], [2.499, 2.943, 7.84], [8.722, 8.902, 4.998], [2.458, 3.289, 3.365], [8.661, 0.27, 2.942], [1.299, 9.913, 0.567], [5.264, 3.165, 7.665], [5.131, 7.519, 6.169], [4.24, 2.241, 0.969], [6.814, 3.665, 5.402], [5.204, 8.458, 8.634], [0.525, 4.043, 4.785], [1.699, 4.562, 9.683], [9.823, 0.607, 9.825], [7.225, 1.502, 9.239], [5.786, 0.376, 1.83], [7.563, 7.091, 10.064], [1.983, 7.345, 0.333], [8.297, 1.914, 0.949], [0.119, 1.697, 2.262], [3.545, 5.421, 7.878], [3.978, 0.778, 7.436], [3.897, 9.076, 0.599], [1.065, 5.144, 7.098], [3.755, 2.844, 5.61], [1.807, 1.096, 5.036], [7.355, 8.904, 7.201], [3.914, 1.182, 3.527], [5.934, 2.81, 2.912], [2.141, 5.942, 3.815], [5.35, 5.717, 1.413]], "Si": [[3.938, 2.355, 7.205], [1.356, 4.529, 3.476], [8.245, 0.824, 10.263], [6.064, 7.906, 7.417], [4.926, 1.63, 2.304], [5.772, 5.976, 2.941], [2.418, 8.711, 1.033], [7.086, 3.55, 3.826], [7.755, 9.891, 5.926], [2.884, 2.113, 4.418], [0.247, 9.79, 9.842], [7.92, 5.991, 8.822], [9.086, 1.726, 2.421], [8.291, 8.352, 0.261], [2.201, 4.569, 8.167], [10.354, 4.614, 6.143], [1.594, 7.478, 3.764]], "Sr": [[0.108, 6.014, 0.196], [0.442, 1.303, 7.11], [6.307, 3.623, 0.383], [0.352, 10.14, 3.595], [5.023, 0.047, 9.74], [0.028, 7.72, 6.967], [4.209, 6.768, 10.05], [1.786, 2.73, 0.875], [3.902, 9.606, 5.614]], "Y": [[5.059, 5.195, 6.202], [6.923, 9.544, 2.978], [8.625, 6.905, 3.872], [7.551, 2.707, 7.355]]}}, "structure_relaxed_by_dft": {"cubic_cell_side_angstrom": 10.548, "positions_angstrom": {"O": [[4.854, 5.387, 4.119], [0.057, 7.473, 3.243], [6.371, 7.444, 3.394], [8.468, 0.701, 6.483], [7.637, 9.854, 0.076], [1.735, 8.297, 5.145], [2.321, 8.504, 2.663], [9.489, 5.885, 5.645], [7.6, 4.462, 9.127], [8.37, 8.077, 1.835], [9.821, 8.518, 10.187], [6.427, 10.164, 5.0], [0.822, 9.718, 8.362], [0.603, 4.594, 2.099], [7.247, 5.07, 3.127], [9.586, 3.393, 6.911], [6.778, 6.4, 7.691], [8.507, 2.877, 3.441], [9.467, 6.28, 8.51], [2.516, 2.908, 7.828], [8.79, 8.914, 5.03], [2.446, 3.292, 3.371], [8.635, 0.283, 2.98], [1.309, 9.912, 0.559], [5.267, 3.165, 7.633], [5.139, 7.529, 6.191], [4.248, 2.308, 0.978], [6.836, 3.709, 5.414], [5.251, 8.437, 8.677], [0.496, 3.993, 4.803], [1.67, 4.512, 9.679], [9.817, 0.601, 9.856], [7.244, 1.478, 9.232], [5.753, 0.394, 1.814], [7.597, 7.083, 10.083], [1.965, 7.353, 0.261], [8.272, 1.916, 0.973], [0.101, 1.684, 2.245], [3.522, 5.409, 7.893], [4.03, 0.756, 7.423], [3.886, 9.071, 0.59], [1.059, 5.104, 7.095], [3.766, 2.805, 5.592], [1.798, 1.081, 5.017], [7.334, 8.942, 7.18], [3.876, 1.177, 3.482], [5.941, 2.798, 2.947], [2.091, 5.928, 3.861], [5.332, 5.746, 1.433]], "Si": [[3.957, 2.329, 7.18], [1.332, 4.515, 3.507], [8.245, 0.826, 10.287], [6.088, 7.913, 7.433], [4.917, 1.659, 2.297], [5.768, 5.993, 2.96], [2.412, 8.691, 1.008], [7.094, 3.567, 3.835], [7.764, 9.9, 5.898], [2.874, 2.106, 4.406], [0.249, 9.797, 9.843], [7.943, 6.006, 8.816], [9.074, 1.727, 2.436], [8.318, 8.35, 0.271], [2.193, 4.532, 8.165], [10.338, 4.603, 6.149], [1.583, 7.467, 3.766]], "Sr": [[0.106, 6.0, 0.218], [0.411, 1.311, 7.045], [6.334, 3.692, 0.453], [0.325, 10.11, 3.512], [5.045, 0.028, 9.737], [0.063, 7.722, 6.981], [4.198, 6.77, 10.051], [1.794, 2.753, 0.906], [3.923, 9.607, 5.577]], "Y": [[5.052, 5.225, 6.21], [6.902, 9.56, 2.926], [8.64, 6.93, 3.897], [7.526, 2.703, 7.349]]}}, "run_times": ["a learned potential's quench at 7 K/ps in LAMMPS, 4 melts to a run, 4 runs (398 to 403 atoms): 4,663 to 4,808 s each on 4 vCPUs (AMD EPYC).", "a learned potential's quench of 6 small cells in LAMMPS (79 atoms): 264 s on 4 vCPUs (AMD EPYC).", "r²SCAN relaxation, 6 runs (79 atoms): 22 to 67 s each on 16 vCPUs (AMD EPYC, Intel Xeon).", "r²SCAN single point, 6 runs (79 atoms): 6 to 10 s each on 16 vCPUs (AMD EPYC).", "HSE06 single point, 6 runs (79 atoms): 15 to 21 s each on 16 vCPUs (AMD EPYC)."]}